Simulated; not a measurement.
{"formula": "Pd5Cu2Bi", "space_group": "I4/mmm", "property": "Bader charges", "method": {"name": "r²SCAN, with Bader's analysis of the density", "program": "our DFT code", "known_error": "In our tests on over 100 crystals, our DFT code's and VASP's mean charges of an element differed by 0.01 e in the median, and by about 0.3 e at most, in perchlorates, where our DFT code's match a calculation with all the electrons."}, "notes": ["A Bader charge is not an oxidation state: in a salt it's usually smaller, and in an alloy it also counts how the atoms share the space.", "Our own script averages the atoms' charges, and gives any maximum of the density on a bond between two like atoms of a non-metal or metalloid to those atoms.", "Electrons between the atoms, as in an electride, count as an atom's unless the density has a maximum there.", "The values leave out spin–orbit coupling."], "structure": {"cell": {"a": 4.104, "c": 14.396}, "sites": [["Pd", "2a", 0, 0, 0], ["Pd", "8g", 0, 0.5, 0.1399], ["Cu", "4e", 0, 0, 0.2486], ["Bi", "2b", 0, 0, 0.5]], "relaxed_in": "r²SCAN", "starting_structure": "a guess, made by putting other elements into another crystal's structure, and relaxing or resizing it with learned potentials"}, "values": {"mean_charges_e": {"Pd": -0.23, "Cu": 0.25, "Bi": 0.67}, "mean_basin_volumes_Å3": {"Pd": 16.1, "Cu": 11.1, "Bi": 18.5}}, "ground_state": {"method": "r²SCAN", "program": "our DFT code", "energy_above_hull_meV_per_atom": 0, "magnetic_order": "none"}, "run_times": {"this_property": ["Our DFT code, r²SCAN single point with Bader charges (8 atoms, 800 k-points): 23 s on 4 vCPUs (AMD EPYC)."]}}